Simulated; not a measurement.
{"formula": "RbPTeO5", "space_group": "P-1", "property": "orbital make-up of the electronic states", "method": {"name": "r²SCAN, with Löwdin's projections of the states", "program": "our DFT code", "known_error": "In our tests on 61 crystals, our DFT code and VASP agreed within 0.05 eV on a centre and 1 point on a share nine times in ten, but another choice of orbitals often changes a share by 10 to 60% of itself, and typically moves a centre by 0.1 eV, or by 0.3 for an early metal's d and 0.7 for a metal's p."}, "notes": ["Our DFT code projects the states on free atoms' orbitals, made orthogonal by Löwdin's method, and our own script averages over energy, so counts and shares are approximate.", "A shell's centre is the mean energy of the middle 80% of its filled states, over all its element's atoms, and its marks are the means around their 10% and 90% points. Its count includes its share of the bonds, so a formally empty shell has one too.", "What a shell has below the lowest energy that is counted, as in the 2s bands of N, O and F, is left out, so its count can be short.", "Energies are from the valence-band top, and states are counted down to −12 eV, or −17 for Rb 4p and Te 5s. A shell may have gaps between its marks, so its centre is a mean and needn't be a level. Weight in a distant band can pull a mark far out, and the centre too.", "The shares of the highest filled and the lowest empty state are means over any states that are degenerate with them. Those within 0.3 eV can differ, since a flatter band nearby can outweigh that state.", "The rest of the states lies in shells that aren't named, such as most elements' outer s, or in no orbital, as between the atoms. Most metals' empty p shells aren't projected on, so their neighbours' counts and shares take in part of that weight.", "These states are calculated without spin–orbit coupling, which would split Rb 4p and Te 5p.", "The remaining notes are on the crystal's structure and ground state.", "The gap in r²SCAN is typically 20 to 30% too narrow, by our tests."], "structure": {"cell": {"a": 6.575, "b": 6.845, "c": 7.476, "alpha": 115.11, "beta": 101.68, "gamma": 106.92}, "sites": [["Rb", "2i", 0.146, 0.3024, 0.3415], ["P", "2i", 0.1474, 0.3365, 0.8289], ["Te", "2i", 0.4327, 0.8421, 0.2474], ["O", "2i", 0.0933, 0.8182, 0.1938], ["O", "2i", 0.1527, 0.5082, 0.7549], ["O", "2i", 0.2348, 0.15, 0.7089], ["O", "2i", 0.3013, 0.4742, 0.0744], ["O", "2i", 0.4409, 0.7989, 0.4816]], "relaxed_in": "r²SCAN", "starting_structure": "a guess, made by putting other elements into another crystal's structure, and relaxing or resizing it with learned potentials"}, "values": {"filled_shells": {"Rb 4p": {"electrons_per_atom": 6.0, "centre_eV": -8.36, "lower_mark_eV": -8.6, "upper_mark_eV": -7.9}, "P 3p": {"electrons_per_atom": 1.1, "centre_eV": -4.96, "lower_mark_eV": -7.6, "upper_mark_eV": -2.3}, "Te 5s": {"electrons_per_atom": 1.5, "centre_eV": -8.2, "lower_mark_eV": -11.5, "upper_mark_eV": -0.5}, "Te 5p": {"electrons_per_atom": 1.9, "centre_eV": -4.57, "lower_mark_eV": -8.0, "upper_mark_eV": -0.7}, "O 2p": {"electrons_per_atom": 5.0, "centre_eV": -2.72, "lower_mark_eV": -6.8, "upper_mark_eV": -0.6}}, "shares_within_0.3_eV_of_the_valence_band_top_percent": {"O 2p": 74, "Te 5p": 12, "Te 5s": 10, "the rest": 3}, "shares_within_0.3_eV_of_the_conduction_band_bottom_percent": {"Te 5p": 51, "O 2p": 17, "Te 5s": 5, "P 3p": 3, "the rest": 24}, "shares_of_the_highest_filled_state_percent": {"O 2p": 71, "Te 5s": 13, "Te 5p": 13, "the rest": 3}, "shares_of_the_lowest_empty_state_percent": {"Te 5p": 53, "O 2p": 16, "Te 5s": 5, "P 3p": 5, "the rest": 21}}, "ground_state": {"method": "r²SCAN", "program": "our DFT code", "energy_above_hull_meV_per_atom": 0, "magnetic_order": "none"}, "notes_on_the_results": {"notes": ["The highest energy at which Rb 4p holds most of the states is −8.09 eV, with no empty range between that and the next filled states."]}, "run_times": {"this_property": ["Our DFT code, r²SCAN single point with density of states (16 atoms, 100 k-points, 900-point k-mesh for the density of states): 51 s on 16 vCPUs (Intel Xeon)."]}}